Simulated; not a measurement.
{"formula": "LiCa2IO6", "space_group": "P2_1/c", "property": "Bader charges", "method": {"name": "r²SCAN, with Bader's analysis of the density", "program": "our DFT code", "known_error": "In our tests on over 100 crystals, our DFT code's and VASP's mean charges of an element differed by 0.01 e in the median, and by about 0.3 e at most, in perchlorates, where our DFT code's match a calculation with all the electrons."}, "notes": ["A Bader charge is not an oxidation state: in a salt it's usually smaller, and in an alloy it also counts how the atoms share the space.", "Our own script averages the atoms' charges, and gives any maximum of the density on a bond between two like atoms of a non-metal or metalloid to those atoms.", "The values leave out spin–orbit coupling.", "The remaining notes are on the crystal's structure and ground state.", "The gap in r²SCAN is typically 20 to 30% too narrow, by our tests."], "values": {"mean_charges_e": {"Li": 0.92, "Ca": 1.63, "I": 3.64, "O": -1.3}, "mean_basin_volumes_Å3": {"Li": 3.1, "Ca": 11.6, "I": 8.1, "O": 13.8}}, "structure": {"cell": {"a": 5.436, "b": 5.614, "c": 9.365, "beta": 124.93}, "sites": [["Li", "2a", 0, 0, 0], ["Ca", "4e", 0.2346, 0.0556, 0.7477], ["I", "2d", 0.5, 0, 0.5], ["O", "4e", 0.1767, 0.1861, 0.4574], ["O", "4e", 0.268, 0.7234, 0.4489], ["O", "4e", 0.3559, 0.0318, 0.2648]], "relaxed_in": "r²SCAN", "starting_structure": "a guess, made by putting other elements into another crystal's structure, and relaxing or resizing it with learned potentials"}, "ground_state": {"method": "r²SCAN", "program": "our DFT code", "energy_above_hull_meV_per_atom": 0, "magnetic_order": "none"}, "run_times": {"this_property": ["Our DFT code, r²SCAN single point with Bader charges (20 atoms, 168 k-points): 16 s on 16 vCPUs (Intel Xeon)."]}}